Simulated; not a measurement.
{"formula": "Zn3B7O13F", "space_group": "R3c", "property": "phonon spectrum", "method": {"name": "harmonic phonons by finite displacements in r²SCAN", "program": "The DFT code for the forces and phonopy 4.13 for the interpolation, with our own scripts for the force constants and sums", "known_error": "In our tests of r²SCAN on insulators without moments, the highest optical frequency at Γ, without any longitudinal shift, was typically 1.3% from the measured one (91 crystals) and the entropy at 298 K 1.2% (62), with nine in ten within about 6 and 4%, but one soft polar mode was 30% too low."}, "notes": ["The force constants are from frozen waves at 4 distinct wavevectors, on a superlattice that is at least 16 Å across.", "The LO–TO splitting is from Born charges and ε∞ found by perturbation theory with r²SCAN.", "The optical frequencies at Γ are without the shift of the longitudinal modes.", "The sums over the modes are given whether or not the crystal survives to each temperature, and leave out anharmonicity and thermal expansion.", "An instability between the calculated wavevectors could be missed, as could a weak one to a uniform strain.", "The Debye temperature is that of a Debye spectrum with the same mean frequency, and can lie far from the usual one, which rests on the sound waves.", "The dispersion's lines are in the reciprocal axes of the conventional cell, and run from Γ up to the wave that doubles the primitive cell. A point with * is interpolated, which is least sure for the lowest branches, and can make a real mode imaginary. At ζ = 0 the longitudinal modes have their shift for that direction. Only the lowest and the highest modes are listed, and … stands for the rest.", "Wavevectors q are in the reciprocal axes of the conventional cell.", "The remaining notes are on the crystal's structure and ground state.", "The gap in r²SCAN is typically 20 to 30% too narrow, by our tests."], "structure": {"cell": {"a": 8.462, "c": 21.126}, "sites": [["Zn", "18b", 0.0554, 0.5275, 0], ["B", "6a", 0, 0, 0.111], ["B", "18b", 0.0055, 0.5025, 0.2575], ["B", "18b", 0.1026, 0.2053, 0.9791], ["O", "6a", 0, 0, 0.4965], ["O", "18b", 0.0232, 0.2223, 0.9203], ["O", "18b", 0.0246, 0.4364, 0.6956], ["O", "18b", 0.0661, 0.3733, 0.1376], ["O", "18b", 0.1625, 0.0024, 0.6129], ["F", "6a", 0, 0, 0.3033]], "relaxed_in": "r²SCAN", "starting_structure": "a guess, made by putting other elements into another crystal's structure, and relaxing or resizing it with learned potentials"}, "values": {"has_imaginary_modes": false, "highest_frequency_cm-1": 1432, "optical_frequencies_at_gamma_cm-1": [100, 100, 123, 123, 144, 150, 150, 151, 151, 157, 160, 166, 166, 176, 179, 191, 197, 197, 203, 203, 206, 212, 212, 217, 231, 234, 238, 238, 240, 247, 247, 261, 261, 279, 301, 301, 318, 332, 332, 350, 350, 355, 370, 370, 377, 392, 397, 397, 435, 435, 454, 457, 461, 461, 469, 469, 497, 500, 500, 523, 523, 529, 544, 546, 558, 561, 561, 580, 582, 582, 605, 605, 618, 618, 623, 630, 630, 634, 646, 671, 672, 672, 680, 712, 712, 728, 728, 746, 761, 761, 767, 793, 797, 797, 803, 803, 858, 866, 866, 890, 890, 937, 937, 948, 948, 949, 949, 961, 961, 968, 972, 976, 976, 980, 983, 983, 1026, 1028, 1055, 1055, 1061, 1068, 1082, 1082, 1091, 1092, 1092, 1126, 1126, 1126, 1152, 1170, 1170, 1184, 1195, 1195, 1209, 1395, 1395, 1406, 1406], "highest_longitudinal_frequency_at_gamma_cm-1": 1432, "frequencies_at_zone_boundary_cm-1": {"q = (0, 0, 3/2)": [88, 88, 88, 88, 130, 130, 130, 130, 133, 133, 157, 157, 157, 157, 167, 167, 182, 182, 213, 213, 213, 213, 217, 217, 232, 232, 240, 240, 246, 246, 246, 246, 258, 258, 258, 258, 280, 280, 292, 292, 292, 292, 343, 343, 354, 354, 354, 354, 416, 416, 416, 416, 433, 433, 466, 466, 468, 468, 468, 468, 512, 512, 512, 512, 540, 540, 540, 540, 540, 540, 558, 558, 614, 614, 615, 615, 615, 615, 646, 646, 666, 666, 676, 676, 676, 676, 728, 728, 728, 728, 765, 765, 769, 769, 769, 769, 820, 820, 837, 837, 837, 837, 910, 910, 910, 910, 946, 946, 946, 946, 961, 961, 972, 972, 977, 977, 977, 977, 1023, 1023, 1058, 1058, 1085, 1085, 1085, 1085, 1103, 1103, 1108, 1108, 1108, 1108, 1160, 1160, 1180, 1180, 1180, 1180, 1217, 1217, 1401, 1401, 1401, 1401], "q = (0, 1/2, 1)": [89, 99, 102, 108, 111, 113, 132, 135, 147, 147, 148, 151, 163, 168, 174, 174, 181, 188, 197, 203, 206, 208, 226, 229, 229, 233, 238, 240, 248, 248, 256, 257, 260, 265, 273, 275, 276, 279, 286, 296, 302, 315, 321, 325, 350, 358, 368, 376, 387, 400, 400, 417, 424, 434, 439, 452, 452, 469, 471, 473, 482, 505, 513, 520, 525, 537, 537, 550, 553, 558, 575, 582, 593, 601, 602, 619, 638, 638, 647, 649, 656, 662, 663, 664, 685, 696, 712, 724, 735, 744, 746, 764, 765, 784, 787, 793, 798, 819, 834, 848, 854, 855, 865, 892, 911, 935, 946, 948, 952, 955, 957, 961, 968, 968, 973, 979, 980, 981, 1008, 1020, 1046, 1061, 1061, 1078, 1089, 1094, 1098, 1104, 1107, 1111, 1127, 1130, 1140, 1153, 1165, 1172, 1175, 1192, 1215, 1229, 1391, 1396, 1413, 1423], "q = (1/2, 0, 1/2)": [93, 93, 98, 98, 119, 119, 127, 127, 151, 151, 156, 156, 163, 163, 171, 171, 179, 179, 195, 195, 203, 203, 225, 225, 230, 230, 232, 232, 241, 241, 250, 250, 262, 262, 270, 270, 274, 274, 302, 302, 321, 321, 334, 334, 354, 354, 365, 365, 389, 389, 401, 401, 444, 444, 459, 459, 465, 465, 478, 478, 489, 489, 515, 515, 523, 523, 544, 544, 557, 557, 582, 582, 603, 603, 614, 614, 625, 625, 649, 649, 662, 662, 667, 667, 681, 681, 721, 721, 723, 723, 757, 757, 778, 778, 793, 793, 812, 812, 832, 832, 851, 851, 904, 904, 914, 914, 948, 948, 953, 953, 962, 962, 968, 968, 974, 974, 982, 982, 1022, 1022, 1051, 1051, 1061, 1061, 1076, 1076, 1101, 1101, 1115, 1115, 1122, 1122, 1157, 1157, 1177, 1177, 1181, 1181, 1216, 1216, 1400, 1400, 1416, 1416]}, "dispersion_cm-1": {"(ζ, 0, 0)": {"ζ = 0": [0, 0, 0, 100, 100, 123, 126, 144, 150, 151, 151, 152, 157, 160, 166, 166, 176, 179, 191, "…", 1209, 1234, 1395, 1406, 1406, 1432], "ζ = 3/4*": [84, 88, 99, 102, 118, 128, 128, 133, 134, 147, 154, 155, 158, 159, 167, "…", 1227, 1398, 1403, 1404, 1412], "ζ = 3/2": [89, 99, 102, 108, 111, 113, 132, 135, 147, 147, 148, 151, 163, 168, 174, 174, "…", 1229, 1391, 1396, 1413, 1423]}, "(ζ, ζ, 0)": {"ζ = 0": [0, 0, 0, 100, 100, 123, 126, 144, 150, 151, 151, 152, 157, 160, 166, 166, 176, 179, 191, "…", 1209, 1234, 1395, 1406, 1406, 1432], "ζ = 1/3*": [94, 100, 105, 107, 116, 121, 133, 137, 139, 144, 153, 162, 164, 169, 170, "…", 1222, 1395, 1397, 1416, 1420], "ζ = 1/2": [89, 99, 102, 108, 111, 113, 132, 135, 147, 147, 148, 151, 163, 168, 174, 174, "…", 1229, 1391, 1396, 1413, 1423]}, "(0, 0, ζ)": {"ζ = 0": [0, 0, 0, 100, 100, 123, 123, 144, 150, 150, 151, 151, 157, 160, 166, 166, 176, 180, 191, 197, 197, 203, 203, 212, 212, "…", 1195, 1195, 1209, 1223, 1395, 1395, 1406, 1406], "ζ = 3/4*": [54, 54, 88, 98, 98, 123, 123, 142, 147, 147, 156, 156, 159, 159, 161, 162, 174, 190, 193, 204, 204, 212, 212, "…", 1190, 1190, 1212, 1221, 1397, 1397, 1404, 1404], "ζ = 3/2": [88, 88, 88, 88, 130, 130, 130, 130, 133, 133, 157, 157, 157, 157, 167, 167, 182, 182, 213, 213, 213, 213, 217, 217, 232, 232, 240, 240, 246, 246, 246, 246, 258, 258, 258, 258, 280, 280, 292, 292, 292, 292, 343, 343, "…", 1108, 1108, 1108, 1108, 1160, 1160, 1180, 1180, 1180, 1180, 1217, 1217, 1401, 1401, 1401, 1401]}}, "density_of_states": {"bin_width_cm-1": 100, "percent_of_modes": [2, 12, 14, 7, 8, 8, 9, 7, 5, 10, 6, 8, 1, 1, 2]}, "mean_frequency_cm-1": 620, "mean_frequency_by_element_cm-1": {"Zn": 170, "B": 880, "O": 612, "F": 238}, "debye_temperature_of_the_mean_frequency_K": 1189, "widest_gap_cm-1": 157, "branch_groups": [{"branches": 86, "range_cm-1": [0, 696], "kinetic_energy_percent": {"O": 57, "Zn": 21, "B": 16}}, {"branches": 32, "range_cm-1": [712, 986], "kinetic_energy_percent": {"O": 66, "B": 34}}, {"branches": 2, "range_cm-1": [1008, 1031], "kinetic_energy_percent": {"B": 69, "O": 31}}, {"branches": 18, "range_cm-1": [1045, 1197], "kinetic_energy_percent": {"B": 67, "O": 33}}, {"branches": 2, "range_cm-1": [1204, 1234], "kinetic_energy_percent": {"B": 70, "O": 29}}, {"branches": 4, "range_cm-1": [1391, 1432], "kinetic_energy_percent": {"B": 73, "O": 27}}], "zero_point_energy_meV_per_atom": 115.2, "vibrational_free_energy_meV_per_atom": {"50 K": 115, "100 K": 115, "200 K": 110, "298 K": 101, "600 K": 46, "1000 K": -75}, "vibrational_entropy_J_per_K_mol_atoms": {"50 K": 0.4, "100 K": 2.2, "200 K": 6.8, "298 K": 11.3, "600 K": 23.2, "1000 K": 34.3}, "isochoric_heat_capacity_J_per_K_mol_atoms": {"50 K": 1.2, "100 K": 4.2, "200 K": 9.4, "298 K": 13.4, "600 K": 20.2, "1000 K": 22.9}, "isochoric_specific_heat_at_298_K_J_per_g_K": 0.647, "mean_on_site_force_constant_N_per_m": {"Zn": 138, "B": 559, "O": 436, "F": 68}, "rms_displacement_along_one_axis_at_298_K_Å": {"Zn": 0.076, "B": 0.062, "O": 0.065, "F": 0.097}, "rms_displacement_along_one_axis_at_0_K_Å": {"Zn": 0.042, "B": 0.048, "O": 0.049, "F": 0.063}, "rms_displacement_by_axis_at_298_K_Å": {"Zn": {"c": 0.078, "perpendicular to c": 0.076}, "B": {"c": 0.065, "perpendicular to c": 0.06}, "O": {"c": 0.069, "perpendicular to c": 0.063}, "F": {"c": 0.107, "perpendicular to c": 0.091}}}, "ground_state": {"method": "r²SCAN", "program": "dft", "energy_above_hull_meV_per_atom": 0, "magnetic_order": "none"}, "notes_on_the_results": {"notes": ["The zone's boundary is listed only where a wave doubles the cell. The softest mode there has 69% of its kinetic energy on Zn and 20% on O, and moves the atoms mostly perpendicular to c. Zn moves furthest."]}, "run_times": {"this_property": ["r²SCAN single point (48 atoms, 32 k-points): 30 s on 4 vCPUs (Intel Xeon).", "r²SCAN single point, 218 runs: from 11 s (48 atoms, 32 k-points) to 45 s (96 atoms, 16 k-points) on 16 vCPUs, summing to 96 min.", "r²SCAN DFPT permittivity and Born charges with their ground state (48 atoms, 3×3×3 k-mesh, further k-points of its own for the field's response): 20 s on 16 vCPUs (Intel Xeon).", "phonopy, phonon spectrum and thermal properties from given force constants (48 atoms): 16 s on 4 vCPUs (AMD EPYC).", "phonopy, phonon density of states from given force constants (48 atoms): 7 s on 4 vCPUs (AMD EPYC).", "phonopy, phonon dispersion from given force constants (48 atoms): 2 s on 4 vCPUs (AMD EPYC).", "Together these used 26 vCPU-hours."]}}